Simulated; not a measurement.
{"series": "Adsorption of CO on NHx-ended nitrides", "what_changes": "the nitride", "about": "These values are gathered from the members' own records, and the series may have further members that aren't given here. A pair of members is compared in the methods that have both. The methods disagree on it if two put it in opposite orders, each by more than any stated margin, and it's otherwise too close to tell if one is within that margin. Signs are counted likewise. A percentage is null where the mean size is within the margin. Agreement between methods doesn't show that they're right.", "quantities": [{"quantity": "adsorption energy, in eV", "methods_and_checks": ["Plane-wave PAW DFT, with one adsorbate in a periodic slab's cell. A learned potential proposed the poses, r²SCAN+rVV10 relaxed the best, and the other functionals took its lowest structure, which they relaxed again on metals and left as it was elsewhere, so another form may be lower in them. Each value is for the lowest structure found in which the adsorbate stays whole, counted from the clean slab and the free adsorbate, and is negative for binding. A member that reacted in every start, or in effect in its lowest structure, is missing. Reactions weren't searched for and no barrier was calculated, so a member with no remark on a lower product may be only metastable too. Members can also differ in their cell, as each one's coverage shows, and unlike surfaces in their slab's thickness and in how fully they're ended."], "members": [{"member": "AlN(0001), with NH₂ on three in four of the top Al atoms and NH₃ on the rest", "note": "1.0 per nm²; no bond to the surface; its class is unchecked against measurements", "r²SCAN+rVV10": -0.14, "rev-vdW-DF2": -0.12, "RPBE-D3": -0.15, "HSE06-D3": -0.15, "ωB97M-V": -0.14}, {"member": "β-Si₃N₄(0001) with 6.0 NH₂ and 6.0 NH per nm²", "note": "0.7 per nm²; no bond to the surface; the search also met a lower product of a reaction, at -0.26 eV in r²SCAN+rVV10; its class is unchecked against measurements", "r²SCAN+rVV10": -0.17, "rev-vdW-DF2": -0.14, "RPBE-D3": -0.17, "HSE06-D3": -0.18, "ωB97M-V": -0.16}, {"member": "TiN(111), with a full layer of NH in the places of the next N", "note": "1.1 per nm²; C bonded to the surface's N at 1.21 Å, with 1 N–H bond of the slab opened; its class is unchecked against measurements", "r²SCAN+rVV10": -0.57, "rev-vdW-DF2": -0.68, "vdW-DF2": -0.11, "RPBE": -0.24}, {"member": "GaN(0001), with NH₂ on three in four of the top Ga atoms and NH₃ on the rest", "note": "1.0 per nm²; no bond to the surface; its class is unchecked against measurements", "r²SCAN+rVV10": -0.14, "rev-vdW-DF2": -0.11, "RPBE-D3": -0.14, "HSE06-D3": -0.14, "ωB97M-V": -0.14}, {"member": "θ-TaN(0001), with a full layer of NH in the places of the next N", "note": "1.1 per nm²; C bonded to the surface's N at 1.22 Å, with 1 N–H bond of the slab opened; its class is unchecked against measurements", "r²SCAN+rVV10": -0.97, "rev-vdW-DF2": -0.69, "vdW-DF2": -0.17, "RPBE": -0.19}], "agreement": {"margin": 0.05, "all methods": {"on_each_member's_sign": {"agree": 5, "disagree": 0}, "on_each_pair's_order": {"agree": 6, "disagree": 0, "too_close_to_tell": 4}}, "rev-vdW-DF2 against r²SCAN+rVV10": {"on_each_member's_sign": {"agree": 5, "disagree": 0}, "on_each_pair's_order": {"agree": 6, "disagree": 0, "too_close_to_tell": 4}, "mean_difference": 0.05, "mean_absolute_difference_as_percent_of_the_mean_size": 23.6, "mean_absolute_difference_in_changes_between_members_as_percent_of_their_mean_size": 37.8}, "RPBE-D3 against r²SCAN+rVV10": {"on_each_member's_sign": {"agree": 3, "disagree": 0}, "on_each_pair's_order": {"agree": 0, "disagree": 0, "too_close_to_tell": 3}, "mean_difference": -0.00333, "mean_absolute_difference_as_percent_of_the_mean_size": 2.2, "mean_absolute_difference_in_changes_between_members_as_percent_of_their_mean_size": null}, "HSE06-D3 against r²SCAN+rVV10": {"on_each_member's_sign": {"agree": 3, "disagree": 0}, "on_each_pair's_order": {"agree": 0, "disagree": 0, "too_close_to_tell": 3}, "mean_difference": -0.00667, "mean_absolute_difference_as_percent_of_the_mean_size": 4.4, "mean_absolute_difference_in_changes_between_members_as_percent_of_their_mean_size": null}, "ωB97M-V against r²SCAN+rVV10": {"on_each_member's_sign": {"agree": 3, "disagree": 0}, "on_each_pair's_order": {"agree": 0, "disagree": 0, "too_close_to_tell": 3}, "mean_difference": 0.00333, "mean_absolute_difference_as_percent_of_the_mean_size": 2.2, "mean_absolute_difference_in_changes_between_members_as_percent_of_their_mean_size": null}, "vdW-DF2 against r²SCAN+rVV10": {"on_each_member's_sign": {"agree": 2, "disagree": 0}, "on_each_pair's_order": {"agree": 1, "disagree": 0}, "mean_difference": 0.63, "mean_absolute_difference_as_percent_of_the_mean_size": 81.8, "mean_absolute_difference_in_changes_between_members_as_percent_of_their_mean_size": 85.0}, "RPBE against r²SCAN+rVV10": {"on_each_member's_sign": {"agree": 2, "disagree": 0}, "on_each_pair's_order": {"agree": 0, "disagree": 0, "too_close_to_tell": 1}, "mean_difference": 0.555, "mean_absolute_difference_as_percent_of_the_mean_size": 72.1, "mean_absolute_difference_in_changes_between_members_as_percent_of_their_mean_size": 112.5}}}]}